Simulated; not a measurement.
{"formula": "V2MnGe", "space_group": "Ama2", "property": "Bader charges", "method": {"name": "r²SCAN, with Bader's analysis of the density", "program": "our DFT code", "known_error": "In our tests on over 100 crystals, our DFT code's and VASP's mean charges of an element differed by 0.01 e in the median, and by about 0.3 e at most, in perchlorates, where our DFT code's match a calculation with all the electrons."}, "notes": ["Sites are numbered by element in the order of the structure's list, and are given only where an element's atoms differ by 0.05 e or more.", "A Bader charge is not an oxidation state: in a salt it's usually smaller, and in an alloy it also counts how the atoms share the space.", "Our own script averages the atoms' charges, and gives any maximum of the density on a bond between two like atoms of a non-metal or metalloid to those atoms.", "Electrons between the atoms, as in an electride, count as an atom's unless the density has a maximum there.", "The remaining notes are on the crystal's structure and ground state.", "r²SCAN can give a metal moments that are too large, or that the real one lacks, and can choose the wrong order."], "structure": {"cell": {"a": 4.693, "b": 6.672, "c": 6.641}, "sites": [["V", "4a", 0, 0, 0], ["V", "4b", 0.25, 0.122, 0.3741], ["Mn", "4b", 0.25, 0.3748, 0.1224], ["Ge", "4b", 0.25, 0.2477, 0.749]], "relaxed_in": "r²SCAN", "starting_structure": "a guess, made by putting other elements into another crystal's structure, and relaxing or resizing it with learned potentials"}, "values": {"mean_charges_e": {"V": 0.62, "Mn": -0.06, "Ge": -1.18}, "charges_of_unlike_sites_e": {"V1": 0.57, "V2": 0.67}, "mean_basin_volumes_Å3": {"V": 11.1, "Mn": 12.6, "Ge": 17.3}}, "ground_state": {"method": "r²SCAN", "program": "our DFT code", "energy_above_hull_meV_per_atom": 14, "magnetic_order": "ferrimagnetic"}, "run_times": {"this_property": ["Our DFT code, r²SCAN single point with Bader charges (8 atoms, 864 k-points, spin-polarised): 59 s on 16 vCPUs (AMD EPYC)."]}}